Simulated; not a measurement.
{"formula": "Rb2AuAsS4", "space_group": "P2_1/m", "property": "band gap", "method": {"name": "HSE06, without phonons or spin–orbit coupling, but for the values that name the coupling", "program": "dft", "known_error": "In our tests on 150 semiconductors to which it gave 1 to 4 eV, HSE06 missed the measured gap by 0.3 eV on average, and was up to about 1 eV too narrow in ionic ones."}, "notes": ["The change that spin–orbit coupling makes to the gap is from HSE06 made self-consistent with it.", "Coordinates of k are in the reciprocal axes of the conventional cell."], "values": {"band_gap_eV": 1.92, "gap_type": "direct", "valence_top_at": "zone-boundary point k = (0.5, 0, −0.5)", "conduction_bottom_at": "zone-boundary point k = (0.5, 0, −0.5)", "least_direct_gap_eV": 1.92, "band_gap_with_spin_orbit_eV": 1.87, "least_direct_gap_with_spin_orbit_eV": 1.87}, "structure": {"cell": {"a": 6.648, "b": 6.938, "c": 9.746, "beta": 92.07}, "sites": [["Rb", "2e", 0.2024, 0.25, 0.5336], ["Rb", "2e", 0.5606, 0.25, 0.1675], ["Au", "2a", 0, 0, 0], ["As", "2e", 0.7295, 0.25, 0.7255], ["S", "2e", 0.4544, 0.25, 0.8321], ["S", "2e", 0.6978, 0.25, 0.5059], ["S", "4f", 0.0921, 0.0135, 0.2291]], "relaxed_in": "r²SCAN+rVV10", "starting_structure": "a guess, made by putting other elements into another crystal's structure, and relaxing or resizing it with learned potentials"}, "ground_state": {"method": "r²SCAN+rVV10", "program": "dft", "energy_above_hull_meV_per_atom": 0, "band_gap_eV": 1.17, "band_gap_with_spin_orbit_eV": 1.13, "magnetic_order": "none"}, "run_times": {"this_property": ["HSE06 single point with band energies (16 atoms, 36 k-points, bands at 2 k-points): 28 s on 32 vCPUs (Intel Xeon).", "HSE06 single point with band energies (16 atoms, 8 k-points, bands at 1 k-point): 18 s on 16 vCPUs (Intel Xeon).", "HSE06+SOC single point with band energies (16 atoms, 8 k-points, bands at 1 k-point): 54 s on 32 vCPUs (Intel Xeon).", "Together these used 49 vCPU-minutes."]}}